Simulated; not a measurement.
{"material": "P-4m2 InGaP₂(112) [zincblende (110)] on Pbam Ca₂SnO₄(010)", "family": "junctions of semiconductors and insulators", "design": {"substrate": "Ca2SnO4", "film": "InGaP2", "fit": 1}, "method": "One abrupt interface between two stoichiometric slabs in vacuum, at 0 K, with the film strained to the substrate. Indices are on the axes of each space group's standard setting. Each crystal was relaxed beforehand in r²SCAN+rVV10 in VASP. The learned potential PET-MAD ranked its faces and endings, and with D3 chose the arrangement, and but for magnetic metals and some other magnets set the film's thinning and inner displacements and each slab's far face, which DFT holds as they are. r²SCAN+rVV10 in our DFT code (PAW, 480 eV, dipole correction) relaxed up to 6 Å on each side of the interface, and the same atoms of each slab alone, for up to three pairs of endings. The values are those of the pair with the highest work of separation less the cost of its two cuts, which is the potential's less what the bare slabs gain in DFT. Band edges are those of the unstrained bulk crystals in HSE06, plus any spin–orbit shift from r²SCAN in VASP, lined up by the atoms' potentials in each slab's middle, and followed to the interface along any field there.", "check_against_measurements": {"summary": "The valence offsets were compared with published measurements on 103 pairs, whatever face was measured, and the conduction offsets on 40, many of them derived from measured gaps. They were 0.91 and 0.93 eV off (root mean square). Half of the valence offsets were within 0.38 eV, but 19 missed by over 1 eV, and the worst by 3.9 eV. Sorted afterwards, those with a face that is said to be made neutral by a partly filled plane, or with a warning of a field, did no better than predicting no change, and those with a gap of over 6 eV were about 1.2 eV off. The work and the dipole are unchecked. About a fifth of the library was added after this comparison: most of its magnets, ordered alloys and semimetals, every crystal of over 24 atoms, and those with Pr, Nd or a noble gas.", "properties": {"valence offset": {"bar": "missed, with a mean error in a change of 0.92 eV, against a bar of 0.35 and 1.76 for predicting no change", "least_change_taken_as_resolved": "0.95 eV"}, "conduction offset": {"bar": "missed, with a mean error in a change of 0.70 eV, against a bar of 0.35 and 1.42 for predicting no change", "least_change_taken_as_resolved": "0.95 eV"}}}, "warnings": ["InGaP₂ is a small ordered cell, which stands for a crystal whose mixed atoms are usually disordered. Its gap and band edges may differ from a random one's by a few tenths of an eV.", "Nothing tests how far the two crystals would react in time, or whether this interface could be grown. Other faces, endings or oxygen contents can give very different values."], "substrate": {"formula": "Ca2SnO4", "space_group": "Pbam", "lattice_lengths_A": [5.748, 9.68, 3.268], "face": "(010)", "cells_in_the_ending": 1, "outer_planes_before_relaxing": "O, Sn at 0.5 Å, O at 1.0 Å, CaO at 2.3 Å", "on_the_relaxed_bare_face": "each element's outermost atom lies at a depth of 0.0 Å for O, 0.6 Å for Sn and 2.2 Å for Ca", "hse06_gap_eV": 4.47, "r2scan_rvv10_gap_without_spin_orbit_coupling_eV": 3.46, "spin_orbit_coupling_included": true, "bare_ionisation_energy_eV": 7.91, "bare_electron_affinity_eV": 3.43}, "film": {"formula": "InGaP2", "space_group": "P-4m2", "lattice_lengths_A": [3.985, 3.985, 5.709], "face": "(112)", "cells_in_the_ending": 1, "outer_planes_before_relaxing": "InGaP₂, InGaP₂ at 2.1 Å", "on_the_relaxed_bare_face": "each element's outermost atom lies at a depth of 0.0 Å for P, 0.6 Å for In and 0.7 Å for Ga", "note": "The lattice lengths are the unstrained crystal's, and the bare levels the strained film's.", "hse06_gap_eV": 1.78, "r2scan_rvv10_gap_without_spin_orbit_coupling_eV": 1.39, "spin_orbit_coupling_included": true, "bare_ionisation_energy_eV": 5.62, "bare_electron_affinity_eV": 3.84}, "fit": "2 cells of InGaP₂(112) on 5 of Ca₂SnO₄(010), with [1-10] along [100], in 93.9 Å² and 228 atoms; the film is strained by +2.0% and +1.8% in the plane and −1.1% along its normal", "values": {"valence_offset_eV": 2.21, "conduction_offset_eV": -0.48, "work_of_separation_J_per_m2": 1.64, "shortest_distance_across_A": 1.89, "interface_dipole_eV": -0.08, "alignment": "straddling (type I), with the lower conduction edge in InGaP₂ and the higher valence edge in InGaP₂"}, "standard_errors": {}, "definitions": {"valence_offset_eV": "The film's valence edge less the substrate's.", "conduction_offset_eV": "The film's conduction edge less the substrate's.", "work_of_separation_J_per_m2": "The energy to part the interface into two relaxed slabs, with the film still strained.", "shortest_distance_across_A": "The shortest distance between an atom of the substrate and one of the film.", "interface_dipole_eV": "How far joining raises the film's levels against the substrate's, from where a common vacuum level puts them."}, "search": ["the learned potential PET-MAD, with D3's dispersion, relaxed 48 placings of 3 pairs of endings, and has a work of separation of 1.58 J/m² for this one", "Ca₂SnO₄ ends, before relaxing and in one cell of its face, in O, Sn at 0.5 Å, O at 1.0 Å, CaO at 2.3 Å", "InGaP₂ ends, before relaxing and in one cell of its face, in InGaP₂, InGaP₂ at 2.1 Å", "InGaP₂'s indices are on its ordered cell's axes, and its (112) is the (110) face of its parent zincblende"], "other_endings": ["in the same DFT with Ca₂SnO₄ ending in CaO, CaO at 1.3 Å, O at 2.6 Å, which ranks 0.07 J/m² behind: valence offset +3.12 eV, conduction offset +0.43 eV, dipole +2.69 eV and work of separation 1.57 J/m², with a bare ionisation energy of 6.05 eV for Ca₂SnO₄ and Ga–O nearest across (its joined cell's furthest atom, of O, moved 0.39 Å)", "in the same DFT with Ca₂SnO₄ ending in CaO, O at 1.4 Å, Sn at 1.9 Å, O at 2.3 Å, which ranks 0.19 J/m² behind: valence offset +2.81 eV, conduction offset +0.12 eV, dipole +2.43 eV and work of separation 1.45 J/m², with a bare ionisation energy of 6.00 eV for Ca₂SnO₄ and Ga–O nearest across (its joined cell's furthest atom, of O, moved 0.43 Å)"], "bonding": "shortest distance across 1.89 Å (Ga–O, the film's atom first); contacts within 1.17 times their covalent radii and 0.7 Å of both atoms' shortest: Ga–O 2.1 per nm² at 1.89–1.91 Å, In–O 3.2 per nm² at 2.13–2.33 Å, P–Sn 4.3 per nm² at 2.58–2.68 Å", "structure": {"cell_A": [[0.0, 5.748, 0.0], [-16.34, 0.0, 0.0], [0.0, 0.0, 53.76]], "symbols": "Ca O O Ca O Sn O Ca O O Ca O Sn O Ca O O Ca O Sn O Ca O O Ca O Sn O Ca O O Ca O Sn O Ca O O Ca O Sn O Ca O O Ca O Sn O Ca O O Ca O Sn O Ca O O Ca O Sn O Ca O O Ca O Sn O Ca O O Ca O Sn O Ca O O Ca O Sn O Ca O O Ca O Sn O Ca O O Ca O Sn O Ca O O Ca O Sn O Ca O O Ca O Sn O Ca O O Ca O Sn O Ca O O Ca O Sn O Ca O O Ca O Sn O Ca O O Ca O Sn O P In Ga P P In Ga P P In Ga P P In Ga P P In Ga P P In Ga P P In Ga P P In Ga P P In Ga P P In Ga P P In Ga P P In Ga P P In Ga P P In Ga P P In Ga P P In Ga P P In Ga P P In Ga P P In Ga P P In Ga P P In Ga P P In Ga P", "substrate_atoms": 140, "positions_from_the_learned_potential_A": [[-13.07, 2.17, 7.13], [-11.44, 0.71, 7.12], [-11.44, 3.59, 8.1], [-13.07, 5.29, 8.25], [-13.07, 1.56, 9.57], [-11.44, 2.86, 10.01], [-13.07, 4.16, 10.48], [-13.07, 0.4, 11.76], [-11.44, 2.09, 11.88], [-11.44, 4.96, 12.98], [-13.07, 3.28, 13.09], [-13.07, 1.31, 14.37], [-11.44, 0.0, 14.85], [-13.07, 4.44, 15.32], [-13.07, 2.47, 16.6], [-11.44, 0.79, 16.72], [-11.44, 3.66, 17.82], [-13.07, 5.35, 17.93], [-13.07, 1.57, 19.21], [-11.44, 2.87, 19.69], [-13.07, 4.19, 20.2], [-13.08, 0.43, 21.49], [-11.44, 2.1, 21.58], [-11.41, 4.95, 22.83], [-13.08, 3.32, 22.8], [-13.1, 1.32, 23.94], [-11.43, 0.23, 24.56], [-13.09, 4.64, 25.14], [-9.8, 2.17, 7.13], [-8.17, 0.71, 7.12], [-8.17, 3.59, 8.1], [-9.8, 5.29, 8.25], [-9.8, 1.56, 9.57], [-8.17, 2.86, 10.01], [-9.8, 4.16, 10.48], [-9.8, 0.4, 11.76], [-8.17, 2.09, 11.88], [-8.17, 4.96, 12.98], [-9.8, 3.28, 13.09], [-9.8, 1.31, 14.37], [-8.17, 0.0, 14.85], [-9.8, 4.44, 15.32], [-9.8, 2.47, 16.6], [-8.17, 0.79, 16.72], [-8.17, 3.66, 17.82], [-9.8, 5.35, 17.93], [-9.8, 1.57, 19.21], [-8.17, 2.87, 19.69], [-9.81, 4.19, 20.17], [-9.79, 0.4, 21.49], [-8.19, 2.09, 21.54], [-8.12, 4.93, 22.71], [-9.76, 3.27, 22.86], [-9.69, 1.18, 23.89], [-8.04, 0.08, 24.54], [-9.45, 4.38, 25.16], [-6.54, 2.17, 7.13], [-4.9, 0.71, 7.12], [-4.9, 3.59, 8.1], [-6.54, 5.29, 8.25], [-6.54, 1.56, 9.57], [-4.9, 2.86, 10.01], [-6.54, 4.16, 10.48], [-6.54, 0.4, 11.76], [-4.9, 2.09, 11.88], [-4.9, 4.96, 12.98], [-6.54, 3.28, 13.09], [-6.54, 1.31, 14.37], [-4.9, 0.0, 14.85], [-6.54, 4.44, 15.32], [-6.54, 2.47, 16.6], [-4.9, 0.79, 16.72], [-4.9, 3.66, 17.82], [-6.54, 5.35, 17.93], [-6.54, 1.57, 19.21], [-4.9, 2.87, 19.69], [-6.55, 4.17, 20.13], [-6.56, 0.4, 21.34], [-4.9, 2.06, 21.5], [-4.9, 4.88, 22.39], [-6.53, 3.27, 22.69], [-6.46, 1.22, 23.7], [-4.9, 0.05, 24.15], [-6.27, 4.5, 24.96], [-3.27, 2.17, 7.13], [-1.63, 0.71, 7.12], [-1.63, 3.59, 8.1], [-3.27, 5.29, 8.25], [-3.27, 1.56, 9.57], [-1.63, 2.86, 10.01], [-3.27, 4.16, 10.48], [-3.27, 0.4, 11.76], [-1.63, 2.09, 11.88], [-1.63, 4.96, 12.98], [-3.27, 3.28, 13.09], [-3.27, 1.31, 14.37], [-1.63, 0.0, 14.85], [-3.27, 4.44, 15.32], [-3.27, 2.47, 16.6], [-1.63, 0.79, 16.72], [-1.63, 3.66, 17.82], [-3.27, 5.35, 17.93], [-3.27, 1.57, 19.21], [-1.63, 2.87, 19.69], [-3.25, 4.17, 20.13], [-3.24, 0.41, 21.34], [-1.62, 2.1, 21.54], [-1.67, 4.94, 22.72], [-3.27, 3.28, 22.69], [-3.35, 1.24, 23.67], [-1.77, 0.13, 24.53], [-3.5, 4.58, 25.01], [-16.34, 2.17, 7.13], [-14.71, 0.71, 7.12], [-14.71, 3.59, 8.1], [-16.34, 5.29, 8.25], [-0.0, 1.56, 9.57], [-14.71, 2.86, 10.01], [-16.34, 4.16, 10.48], [0.0, 0.4, 11.76], [-14.71, 2.09, 11.88], [-14.71, 4.96, 12.98], [0.0, 3.28, 13.09], [0.0, 1.31, 14.37], [-14.71, 0.0, 14.85], [0.0, 4.44, 15.32], [0.0, 2.47, 16.6], [-14.71, 0.79, 16.72], [-14.71, 3.66, 17.82], [0.0, 5.35, 17.93], [0.0, 1.57, 19.21], [-14.71, 2.87, 19.69], [-16.33, 4.19, 20.17], [-0.01, 0.41, 21.49], [-14.71, 2.1, 21.57], [-14.74, 4.95, 22.82], [-0.04, 3.28, 22.84], [-0.1, 1.21, 23.89], [-14.76, 0.19, 24.58], [-0.27, 4.45, 25.16], [-11.37, 1.7, 46.64], [-9.17, 2.76, 46.0], [-5.17, 2.75, 45.93], [-7.05, 1.48, 46.5], [-5.21, 4.6, 44.48], [-11.25, 0.26, 44.51], [-7.15, 0.27, 44.44], [-9.11, 4.61, 44.32], [-7.22, 1.72, 42.51], [-5.08, 3.11, 42.4], [-9.19, 3.14, 42.4], [-11.13, 1.69, 42.37], [-9.25, 4.61, 40.52], [-7.11, 0.26, 40.45], [-11.2, 0.28, 40.44], [-4.98, 4.6, 40.37], [-11.27, 1.73, 38.54], [-9.13, 3.13, 38.46], [-5.05, 3.16, 38.46], [-7.0, 1.72, 38.38], [-5.11, 4.61, 36.55], [-11.14, 0.26, 36.48], [-7.06, 0.28, 36.47], [-9.01, 4.6, 36.4], [-7.13, 1.73, 34.57], [-4.99, 3.13, 34.5], [-9.08, 3.16, 34.49], [-11.03, 1.72, 34.41], [-9.14, 4.61, 32.59], [-7.01, 0.26, 32.51], [-11.1, 0.28, 32.51], [-13.04, 4.6, 32.43], [-11.16, 1.75, 30.65], [-9.0, 3.12, 30.54], [-4.94, 3.17, 30.46], [-6.88, 1.72, 30.42], [-5.01, 4.61, 28.5], [-11.06, 0.24, 28.65], [-7.0, 0.29, 28.49], [-8.94, 4.6, 28.49], [-7.23, 1.64, 26.54], [-13.11, 3.16, 26.67], [-9.1, 3.18, 26.58], [-11.05, 1.74, 26.62], [-3.2, 1.7, 46.64], [-1.0, 2.76, 46.0], [-13.34, 2.75, 45.93], [-15.22, 1.48, 46.5], [-13.38, 4.6, 44.48], [-3.08, 0.26, 44.51], [-15.32, 0.27, 44.44], [-0.94, 4.61, 44.32], [-15.39, 1.72, 42.51], [-13.25, 3.11, 42.4], [-1.02, 3.14, 42.4], [-2.96, 1.69, 42.37], [-1.08, 4.61, 40.52], [-15.28, 0.26, 40.45], [-3.03, 0.28, 40.44], [-13.15, 4.6, 40.37], [-3.1, 1.73, 38.54], [-0.96, 3.13, 38.46], [-13.22, 3.16, 38.46], [-15.17, 1.72, 38.38], [-13.28, 4.61, 36.55], [-2.97, 0.26, 36.48], [-15.23, 0.28, 36.47], [-0.84, 4.6, 36.4], [-15.3, 1.73, 34.57], [-13.16, 3.13, 34.5], [-0.91, 3.16, 34.49], [-2.86, 1.72, 34.41], [-0.97, 4.61, 32.59], [-15.18, 0.26, 32.51], [-2.93, 0.28, 32.51], [-4.87, 4.6, 32.43], [-3.01, 1.72, 30.59], [-0.89, 3.13, 30.53], [-13.11, 3.14, 30.57], [-15.07, 1.76, 30.49], [-13.19, 4.61, 28.72], [-2.86, 0.3, 28.48], [-15.11, 0.28, 28.64], [-0.71, 4.64, 28.5], [-15.11, 1.62, 26.69], [-4.93, 3.26, 26.3], [-0.61, 3.23, 26.59], [-2.55, 1.8, 26.46]], "relaxed_positions_A": [[-13.07, 2.17, 7.13], [-11.44, 0.71, 7.12], [-11.44, 3.59, 8.1], [-13.07, 5.29, 8.25], [-13.07, 1.56, 9.57], [-11.44, 2.86, 10.01], [-13.07, 4.16, 10.48], [-13.07, 0.4, 11.76], [-11.44, 2.09, 11.88], [-11.44, 4.96, 12.98], [-13.07, 3.28, 13.09], [-13.07, 1.31, 14.37], [-11.44, 0.0, 14.85], [-13.07, 4.44, 15.32], [-13.07, 2.47, 16.6], [-11.44, 0.79, 16.72], [-11.44, 3.66, 17.82], [-13.07, 5.35, 17.93], [-13.07, 1.57, 19.21], [-11.44, 2.87, 19.69], [-13.07, 4.18, 20.2], [-13.08, 0.43, 21.5], [-11.44, 2.1, 21.58], [-11.42, 4.95, 22.83], [-13.08, 3.32, 22.79], [-13.1, 1.32, 23.94], [-11.43, 0.24, 24.56], [-13.08, 4.65, 25.15], [-9.8, 2.17, 7.13], [-8.17, 0.71, 7.12], [-8.17, 3.59, 8.1], [-9.8, 5.29, 8.25], [-9.8, 1.56, 9.57], [-8.17, 2.86, 10.01], [-9.8, 4.16, 10.48], [-9.8, 0.4, 11.76], [-8.17, 2.09, 11.88], [-8.17, 4.96, 12.98], [-9.8, 3.28, 13.09], [-9.8, 1.31, 14.37], [-8.17, 0.0, 14.85], [-9.8, 4.44, 15.32], [-9.8, 2.47, 16.6], [-8.17, 0.79, 16.72], [-8.17, 3.66, 17.82], [-9.8, 5.35, 17.93], [-9.8, 1.57, 19.21], [-8.17, 2.87, 19.69], [-9.82, 4.19, 20.17], [-9.79, 0.4, 21.5], [-8.19, 2.09, 21.54], [-8.12, 4.92, 22.71], [-9.76, 3.27, 22.86], [-9.69, 1.19, 23.9], [-8.04, 0.08, 24.54], [-9.45, 4.39, 25.16], [-6.54, 2.17, 7.13], [-4.9, 0.71, 7.12], [-4.9, 3.59, 8.1], [-6.54, 5.29, 8.25], [-6.54, 1.56, 9.57], [-4.9, 2.86, 10.01], [-6.54, 4.16, 10.48], [-6.54, 0.4, 11.76], [-4.9, 2.09, 11.88], [-4.9, 4.96, 12.98], [-6.54, 3.28, 13.09], [-6.54, 1.31, 14.37], [-4.9, 0.0, 14.85], [-6.54, 4.44, 15.32], [-6.54, 2.47, 16.6], [-4.9, 0.79, 16.72], [-4.9, 3.66, 17.82], [-6.54, 5.35, 17.93], [-6.54, 1.57, 19.21], [-4.9, 2.87, 19.69], [-6.55, 4.17, 20.13], [-6.56, 0.4, 21.36], [-4.9, 2.06, 21.5], [-4.9, 4.88, 22.41], [-6.53, 3.26, 22.7], [-6.46, 1.22, 23.7], [-4.9, 0.05, 24.16], [-6.27, 4.49, 24.97], [-3.27, 2.17, 7.13], [-1.63, 0.71, 7.12], [-1.63, 3.59, 8.1], [-3.27, 5.29, 8.25], [-3.27, 1.56, 9.57], [-1.63, 2.86, 10.01], [-3.27, 4.16, 10.48], [-3.27, 0.4, 11.76], [-1.63, 2.09, 11.88], [-1.63, 4.96, 12.98], [-3.27, 3.28, 13.09], [-3.27, 1.31, 14.37], [-1.63, 0.0, 14.85], [-3.27, 4.44, 15.32], [-3.27, 2.47, 16.6], [-1.63, 0.79, 16.72], [-1.63, 3.66, 17.82], [-3.27, 5.35, 17.93], [-3.27, 1.57, 19.21], [-1.63, 2.87, 19.69], [-3.25, 4.17, 20.13], [-3.24, 0.4, 21.36], [-1.62, 2.09, 21.54], [-1.67, 4.93, 22.72], [-3.27, 3.27, 22.69], [-3.35, 1.23, 23.67], [-1.77, 0.13, 24.54], [-3.5, 4.58, 25.02], [-16.34, 2.17, 7.13], [-14.71, 0.71, 7.12], [-14.71, 3.59, 8.1], [-16.34, 5.29, 8.25], [-0.0, 1.56, 9.57], [-14.71, 2.86, 10.01], [-16.34, 4.16, 10.48], [0.0, 0.4, 11.76], [-14.71, 2.09, 11.88], [-14.71, 4.96, 12.98], [0.0, 3.28, 13.09], [0.0, 1.31, 14.37], [-14.71, 0.0, 14.85], [0.0, 4.44, 15.32], [0.0, 2.47, 16.6], [-14.71, 0.79, 16.72], [-14.71, 3.66, 17.82], [0.0, 5.35, 17.93], [0.0, 1.57, 19.21], [-14.71, 2.87, 19.69], [-16.33, 4.19, 20.17], [-0.01, 0.4, 21.5], [-14.71, 2.1, 21.57], [-14.74, 4.95, 22.82], [-0.04, 3.28, 22.84], [-0.1, 1.22, 23.89], [-14.76, 0.19, 24.58], [-0.26, 4.45, 25.16], [-11.37, 1.7, 46.66], [-9.17, 2.75, 46.02], [-5.17, 2.75, 45.95], [-7.05, 1.48, 46.52], [-5.21, 4.6, 44.5], [-11.25, 0.26, 44.53], [-7.15, 0.27, 44.46], [-9.1, 4.61, 44.34], [-7.22, 1.72, 42.53], [-5.07, 3.11, 42.42], [-9.19, 3.14, 42.42], [-11.13, 1.69, 42.39], [-9.25, 4.61, 40.54], [-7.11, 0.26, 40.47], [-11.2, 0.28, 40.46], [-4.98, 4.6, 40.39], [-11.27, 1.73, 38.56], [-9.13, 3.13, 38.48], [-5.05, 3.15, 38.48], [-7.0, 1.72, 38.4], [-5.11, 4.61, 36.57], [-11.14, 0.26, 36.5], [-7.06, 0.28, 36.49], [-9.01, 4.6, 36.42], [-7.13, 1.73, 34.59], [-4.99, 3.13, 34.52], [-9.08, 3.15, 34.51], [-11.03, 1.72, 34.43], [-9.14, 4.61, 32.61], [-7.0, 0.26, 32.53], [-11.1, 0.28, 32.53], [-13.04, 4.6, 32.45], [-11.16, 1.75, 30.67], [-9.0, 3.12, 30.55], [-4.94, 3.18, 30.49], [-6.88, 1.71, 30.44], [-5.02, 4.6, 28.51], [-11.07, 0.24, 28.66], [-7.0, 0.29, 28.5], [-8.94, 4.6, 28.5], [-7.22, 1.64, 26.55], [-13.11, 3.16, 26.67], [-9.09, 3.18, 26.58], [-11.04, 1.74, 26.62], [-3.2, 1.7, 46.66], [-1.0, 2.75, 46.02], [-13.34, 2.75, 45.95], [-15.22, 1.48, 46.52], [-13.38, 4.6, 44.5], [-3.08, 0.26, 44.53], [-15.32, 0.27, 44.46], [-0.93, 4.61, 44.34], [-15.39, 1.72, 42.53], [-13.24, 3.11, 42.42], [-1.02, 3.14, 42.42], [-2.96, 1.69, 42.39], [-1.08, 4.61, 40.54], [-15.28, 0.26, 40.47], [-3.03, 0.28, 40.46], [-13.15, 4.6, 40.39], [-3.1, 1.73, 38.56], [-0.96, 3.13, 38.48], [-13.22, 3.15, 38.48], [-15.17, 1.72, 38.4], [-13.28, 4.61, 36.57], [-2.97, 0.26, 36.5], [-15.23, 0.28, 36.49], [-0.84, 4.6, 36.42], [-15.3, 1.73, 34.59], [-13.16, 3.13, 34.52], [-0.91, 3.15, 34.51], [-2.86, 1.72, 34.43], [-0.97, 4.61, 32.61], [-15.17, 0.26, 32.53], [-2.93, 0.28, 32.53], [-4.87, 4.6, 32.45], [-3.01, 1.71, 30.6], [-0.89, 3.13, 30.54], [-13.11, 3.14, 30.59], [-15.07, 1.76, 30.51], [-13.19, 4.61, 28.73], [-2.86, 0.29, 28.49], [-15.11, 0.28, 28.66], [-0.7, 4.63, 28.51], [-15.12, 1.63, 26.7], [-4.93, 3.25, 26.3], [-0.61, 3.23, 26.58], [-2.55, 1.81, 26.47]], "largest_force_eV_per_A": 0.02}, "run_times": ["structure search with the learned potential PET-MAD and D3 (228 atoms): 611 s on 16 vCPUs (AMD EPYC).", "r²SCAN+rVV10 potentials and edges of a bulk crystal in our DFT code, 2 runs (4 to 14 atoms): 5 to 17 s each on 16 vCPUs (AMD EPYC, Intel Xeon).", "HSE06 band edges of a bulk crystal in our DFT code, 2 runs (4 to 14 atoms): 8 to 13 s each on 16 vCPUs (AMD EPYC).", "r²SCAN+rVV10 relaxation of a slab in our DFT code, 7 runs (88 to 228 atoms): 122 to 2,066 s each on 16 vCPUs (AMD EPYC, Intel Xeon).", "r²SCAN+rVV10 single point of a slab in our DFT code, 7 runs (88 to 228 atoms): 72 to 693 s each on 16 vCPUs (AMD EPYC, Intel Xeon)."]}